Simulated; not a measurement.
{"material": "Pnma Cs₂S(001) on P-3m1 CaMg₂N₂(10-11)", "family": "junctions of semiconductors and insulators", "design": {"substrate": "CaMg2N2", "film": "Cs2S", "fit": 1}, "method": "One abrupt interface between two stoichiometric slabs in vacuum, at 0 K, with the film strained to the substrate. Indices are on the axes of each space group's standard setting. Each crystal was relaxed beforehand in r²SCAN+rVV10 in VASP. The learned potential PET-MAD ranked its faces and endings, and with D3 chose the arrangement, and but for magnetic metals and some other magnets set the film's thinning and inner displacements and each slab's far face, which DFT holds as they are. r²SCAN+rVV10 in our DFT code (PAW, 480 eV, dipole correction) relaxed up to 6 Å on each side of the interface, and the same atoms of each slab alone, for up to three pairs of endings. The values are those of the pair with the highest work of separation less the cost of its two cuts, which is the potential's less what the bare slabs gain in DFT. Band edges are those of the unstrained bulk crystals in HSE06, plus any spin–orbit shift from r²SCAN in VASP, lined up by the atoms' potentials in each slab's middle, and followed to the interface along any field there.", "check_against_measurements": {"summary": "The valence offsets were compared with published measurements on 103 pairs, whatever face was measured, and the conduction offsets on 40, many of them derived from measured gaps. They were 0.91 and 0.93 eV off (root mean square). Half of the valence offsets were within 0.38 eV, but 19 missed by over 1 eV, and the worst by 3.9 eV. Sorted afterwards, those with a face that is said to be made neutral by a partly filled plane, or with a warning of a field, did no better than predicting no change, and those with a gap of over 6 eV were about 1.2 eV off. The work and the dipole are unchecked. About a fifth of the library was added after this comparison: most of its magnets, ordered alloys and semimetals, every crystal of over 24 atoms, and those with Pr, Nd or a noble gas.", "properties": {"valence offset": {"bar": "missed, with a mean error in a change of 0.92 eV, against a bar of 0.35 and 1.76 for predicting no change", "least_change_taken_as_resolved": "0.95 eV"}, "conduction offset": {"bar": "missed, with a mean error in a change of 0.70 eV, against a bar of 0.35 and 1.42 for predicting no change", "least_change_taken_as_resolved": "0.95 eV"}}}, "warnings": ["Nothing tests how far the two crystals would react in time, or whether this interface could be grown. Other faces, endings or oxygen contents can give very different values."], "substrate": {"formula": "CaMg2N2", "space_group": "P-3m1", "lattice_lengths_A": [3.523, 3.523, 6.041], "face": "(10-11)", "cells_in_the_ending": 1, "outer_planes_before_relaxing": "Mg, CaN at 0.7 Å, N at 1.0 Å, Mg at 1.7 Å", "on_the_relaxed_bare_face": "each element's outermost atom lies at a depth of 0.0 Å for Mg, 0.5 Å for N and 0.6 Å for Ca", "hse06_gap_eV": 3.31, "r2scan_rvv10_gap_without_spin_orbit_coupling_eV": 2.78, "spin_orbit_coupling_included": false, "bare_ionisation_energy_eV": 3.79, "bare_electron_affinity_eV": 0.49}, "film": {"formula": "Cs2S", "space_group": "Pnma", "lattice_lengths_A": [8.469, 5.354, 10.415], "face": "(001)", "cells_in_the_ending": 1, "outer_planes_before_relaxing": "Cs, S at 0.7 Å, Cs at 1.1 Å, Cs at 2.6 Å", "on_the_relaxed_bare_face": "each element's outermost atom lies at a depth of 0.0 Å for Cs and 0.8 Å for S", "note": "The lattice lengths are the unstrained crystal's, and the bare levels the strained film's.", "hse06_gap_eV": 3.22, "r2scan_rvv10_gap_without_spin_orbit_coupling_eV": 2.75, "spin_orbit_coupling_included": true, "bare_ionisation_energy_eV": 3.44, "bare_electron_affinity_eV": 0.22}, "fit": "2 cells of Cs₂S(001) on 4 of CaMg₂N₂(10-11), with [100] along [01-1-1], in 95.4 Å² and 188 atoms; the film is strained by +3.8% and +1.3% in the plane and −2.0% along its normal", "values": {"valence_offset_eV": -0.88, "conduction_offset_eV": -0.97, "work_of_separation_J_per_m2": 0.39, "shortest_distance_across_A": 2.55, "interface_dipole_eV": -1.23, "alignment": "staggered (type II), with the lower conduction edge in Cs₂S and the higher valence edge in CaMg₂N₂"}, "standard_errors": {}, "definitions": {"valence_offset_eV": "The film's valence edge less the substrate's.", "conduction_offset_eV": "The film's conduction edge less the substrate's.", "work_of_separation_J_per_m2": "The energy to part the interface into two relaxed slabs, with the film still strained.", "shortest_distance_across_A": "The shortest distance between an atom of the substrate and one of the film.", "interface_dipole_eV": "How far joining raises the film's levels against the substrate's, from where a common vacuum level puts them."}, "search": ["the learned potential PET-MAD, with D3's dispersion, relaxed 32 placings, and has a work of separation of 0.43 J/m² for this one", "CaMg₂N₂ ends, before relaxing and in one cell of its face, in Mg, CaN at 0.7 Å, N at 1.0 Å, Mg at 1.7 Å", "Cs₂S ends, before relaxing and in one cell of its face, in Cs, S at 0.7 Å, Cs at 1.1 Å, Cs at 2.6 Å"], "other_endings": [], "bonding": "shortest distance across 2.55 Å (S–Mg, the film's atom first); contacts within 1.17 times their covalent radii and 0.7 Å of both atoms' shortest: S–Mg 1.0 per nm² at 2.55 Å, S–Ca 1.0 per nm² at 2.96 Å, Cs–Mg 5.2 per nm² at 3.02–4.46 Å, Cs–Ca 2.1 per nm² at 3.27–3.80 Å, Cs–N 3.1 per nm² at 3.49–3.67 Å", "structure": {"cell_A": [[-5.285, 6.768, 0.0], [-8.808, -6.768, 0.0], [0.0, 0.0, 51.84]], "symbols": "Mg N Ca N Mg Mg N Ca N Mg Mg N Ca N Mg Mg N Ca N Mg Mg N Ca N Mg Mg N Ca N Mg Mg N Ca N Mg Mg N Ca N Mg Mg N Ca N Mg Mg N Ca N Mg Mg N Ca N Mg Mg N Ca N Mg Mg N Ca N Mg Mg N Ca N Mg Mg N Ca N Mg Mg N Ca N Mg Mg N Ca N Mg Mg N Ca N Mg Mg N Ca N Mg Mg N Ca N Mg Mg N Ca N Mg Mg N Ca N Mg Mg N Ca N Mg Mg N Ca N Mg Mg N Ca N Mg Mg N Ca N Mg Mg N Ca N Mg Mg N Ca N Mg Cs S Cs Cs S Cs Cs S Cs Cs S Cs Cs S Cs Cs S Cs Cs S Cs Cs S Cs Cs S Cs Cs S Cs Cs S Cs Cs S Cs Cs S Cs Cs S Cs Cs S Cs Cs S Cs", "substrate_atoms": 140, "positions_from_the_learned_potential_A": [[-10.57, 2.34, 6.54], [-8.81, 3.3, 7.07], [-5.28, -1.42, 7.17], [-10.57, 0.38, 7.51], [-8.81, 1.32, 8.17], [-8.81, 3.8, 9.12], [-5.28, -2.02, 9.79], [-3.52, -0.13, 9.99], [-8.81, 1.79, 10.2], [-5.29, -4.02, 10.82], [-5.28, -1.59, 11.87], [-3.52, -0.64, 12.52], [-8.81, 1.27, 12.7], [-5.28, -3.6, 12.88], [-3.52, -2.64, 13.54], [-3.52, -0.22, 14.59], [-8.81, 0.74, 15.25], [-10.57, 2.64, 15.42], [-3.52, -2.22, 15.6], [-5.28, -1.27, 16.26], [-8.81, 1.16, 17.31], [-10.57, 2.12, 17.97], [-8.81, 4.02, 18.15], [-5.28, -0.85, 18.33], [-10.57, 0.11, 18.98], [-10.63, 2.53, 20.04], [-8.84, 3.48, 20.63], [-5.3, -1.35, 20.83], [-10.6, 0.53, 21.07], [-8.8, 1.49, 21.62], [-8.94, 3.92, 22.67], [-5.27, -1.8, 23.41], [-10.54, 0.1, 23.47], [-8.82, 1.92, 23.66], [-5.16, -3.94, 24.68], [-7.05, 2.34, 6.54], [-5.29, 3.3, 7.07], [-7.04, 5.35, 7.17], [-7.05, 0.38, 7.51], [-5.29, 1.32, 8.17], [-5.28, 3.8, 9.12], [-7.05, 4.75, 9.79], [-5.29, 6.64, 9.99], [-5.28, 1.79, 10.2], [-7.05, 2.75, 10.82], [-7.05, 5.18, 11.87], [-5.28, 6.13, 12.52], [-5.28, 1.27, 12.7], [-7.05, 3.17, 12.88], [-5.28, 4.12, 13.54], [-5.28, 6.55, 14.59], [-5.28, 0.74, 15.25], [-7.05, 2.64, 15.42], [-5.28, 4.54, 15.6], [-1.76, -1.27, 16.26], [-5.28, 1.16, 17.31], [-7.05, 2.12, 17.97], [-5.28, 4.02, 18.15], [-1.76, -0.85, 18.33], [-7.05, 0.11, 18.98], [-7.03, 2.56, 20.02], [-5.26, 3.48, 20.64], [-1.78, -1.32, 20.87], [-7.03, 0.53, 21.05], [-5.26, 1.49, 21.71], [-5.29, 4.02, 22.62], [-7.08, 4.86, 23.3], [-7.07, -0.05, 23.54], [-5.32, 1.95, 23.78], [-7.1, 2.91, 24.07], [-3.53, 2.34, 6.54], [-10.57, -3.47, 7.07], [-12.33, -1.42, 7.17], [-3.53, 0.38, 7.51], [-1.77, 1.32, 8.17], [-10.57, -2.97, 9.12], [-12.33, -2.02, 9.79], [-10.57, -0.13, 9.99], [-1.76, 1.79, 10.2], [-3.52, 2.75, 10.82], [-12.33, -1.59, 11.87], [-10.57, -0.64, 12.52], [-1.76, 1.27, 12.7], [-3.52, 3.17, 12.88], [-10.57, -2.64, 13.54], [-10.57, -0.22, 14.59], [-1.76, 0.74, 15.25], [-3.52, 2.64, 15.42], [-10.57, -2.22, 15.6], [-12.33, -1.27, 16.26], [-1.76, 1.16, 17.31], [-3.52, 2.12, 17.97], [-10.57, -2.75, 18.15], [-12.33, -0.85, 18.33], [-3.52, 0.11, 18.98], [-3.47, 2.53, 20.06], [-10.55, -3.25, 20.71], [-12.33, -1.33, 20.85], [-3.5, 0.53, 21.09], [-1.71, 1.44, 21.84], [-10.55, -2.76, 22.75], [-12.35, -1.89, 23.39], [-3.55, -0.15, 23.68], [-1.78, 1.97, 23.91], [-3.58, 2.91, 24.19], [-8.81, -4.42, 6.54], [-7.05, -3.47, 7.07], [-8.8, -1.42, 7.17], [-8.81, -6.39, 7.51], [-12.33, 1.32, 8.17], [-7.05, -2.97, 9.12], [-8.81, -2.02, 9.79], [-7.05, -0.13, 9.99], [-7.05, -4.98, 10.2], [-8.81, -4.02, 10.82], [-8.81, -1.59, 11.87], [-7.05, -0.64, 12.52], [-12.33, 1.27, 12.7], [-8.81, -3.6, 12.88], [-7.05, -2.64, 13.54], [-7.05, -0.22, 14.59], [-12.33, 0.74, 15.25], [-8.81, -4.13, 15.42], [-7.05, -2.22, 15.6], [-8.81, -1.27, 16.26], [-12.33, 1.16, 17.31], [-8.81, -4.65, 17.97], [-7.05, -2.75, 18.15], [-8.81, -0.85, 18.33], [-8.81, -6.66, 18.98], [-8.82, -4.25, 20.04], [-7.06, -3.27, 20.7], [-8.77, -1.43, 20.87], [-8.83, -6.22, 21.01], [-7.14, -5.31, 21.79], [-6.91, -2.86, 22.8], [-8.76, -1.91, 23.43], [-5.32, 6.41, 24.2], [-6.94, -4.81, 23.84], [-8.76, -3.94, 24.25], [-8.43, -3.94, 45.3], [-2.9, 2.51, 44.38], [-4.99, 5.18, 44.49], [-10.14, -1.76, 42.7], [-12.26, 0.94, 42.56], [-1.7, 0.97, 41.67], [-4.36, 4.38, 40.2], [-9.55, -2.51, 39.52], [-7.41, -5.25, 39.16], [-2.37, 1.83, 37.67], [-5.51, 5.86, 37.32], [-10.7, -1.03, 36.63], [-8.06, -4.42, 35.1], [-2.87, 2.48, 34.41], [-5.01, 5.21, 34.05], [-10.05, -1.86, 32.57], [-12.2, 0.87, 32.21], [-1.72, 1.0, 31.52], [-4.32, 4.42, 30.04], [-9.61, -2.49, 29.26], [-7.48, -5.11, 28.94], [-2.3, 1.72, 27.32], [-5.47, 5.88, 27.13], [-10.92, -0.85, 26.57], [-4.03, -0.56, 45.3], [-7.31, -0.88, 44.38], [-9.39, 1.8, 44.49], [-5.73, 1.63, 42.7], [-7.85, 4.32, 42.56], [-6.1, -2.41, 41.67], [-8.76, 1.0, 40.2], [-5.15, 0.87, 39.52], [-3.0, -1.86, 39.16], [-6.77, -1.55, 37.67], [-9.91, 2.48, 37.32], [-6.3, 2.35, 36.63], [-3.65, -1.03, 35.1], [-7.27, -0.9, 34.41], [-9.41, 1.83, 34.05], [-5.65, 1.52, 32.57], [-7.79, 4.26, 32.21], [-6.12, -2.38, 31.52], [-8.8, 0.96, 30.02], [-5.2, 0.8, 29.36], [-3.13, -1.72, 28.95], [-6.89, -1.56, 27.04], [-10.01, 2.6, 27.17], [-6.44, 2.59, 27.01]], "relaxed_positions_A": [[-10.57, 2.34, 6.54], [-8.81, 3.3, 7.07], [-5.28, -1.42, 7.17], [-10.57, 0.38, 7.51], [-8.81, 1.32, 8.17], [-8.81, 3.8, 9.12], [-5.28, -2.02, 9.79], [-3.52, -0.13, 9.99], [-8.81, 1.79, 10.2], [-5.29, -4.02, 10.82], [-5.28, -1.59, 11.87], [-3.52, -0.64, 12.52], [-8.81, 1.27, 12.7], [-5.28, -3.6, 12.88], [-3.52, -2.64, 13.54], [-3.52, -0.22, 14.59], [-8.81, 0.74, 15.25], [-10.57, 2.64, 15.42], [-3.52, -2.22, 15.6], [-5.28, -1.27, 16.26], [-8.81, 1.16, 17.31], [-10.57, 2.12, 17.97], [-8.81, 4.02, 18.15], [-5.28, -0.85, 18.33], [-10.57, 0.11, 18.98], [-10.62, 2.53, 20.05], [-8.84, 3.48, 20.64], [-5.3, -1.36, 20.84], [-10.6, 0.52, 21.08], [-8.8, 1.48, 21.63], [-8.94, 3.91, 22.68], [-5.27, -1.8, 23.4], [-10.55, 0.07, 23.48], [-8.82, 1.92, 23.67], [-5.17, -3.94, 24.68], [-7.05, 2.34, 6.54], [-5.29, 3.3, 7.07], [-7.04, 5.35, 7.17], [-7.05, 0.38, 7.51], [-5.29, 1.32, 8.17], [-5.28, 3.8, 9.12], [-7.05, 4.75, 9.79], [-5.29, 6.64, 9.99], [-5.28, 1.79, 10.2], [-7.05, 2.75, 10.82], [-7.05, 5.18, 11.87], [-5.28, 6.13, 12.52], [-5.28, 1.27, 12.7], [-7.05, 3.17, 12.88], [-5.28, 4.12, 13.54], [-5.28, 6.55, 14.59], [-5.28, 0.74, 15.25], [-7.05, 2.64, 15.42], [-5.28, 4.54, 15.6], [-1.76, -1.27, 16.26], [-5.28, 1.16, 17.31], [-7.05, 2.12, 17.97], [-5.28, 4.02, 18.15], [-1.76, -0.85, 18.33], [-7.05, 0.11, 18.98], [-7.03, 2.56, 20.02], [-5.26, 3.49, 20.65], [-1.78, -1.33, 20.88], [-7.03, 0.52, 21.06], [-5.26, 1.48, 21.71], [-5.29, 4.0, 22.64], [-7.08, 4.85, 23.3], [-7.07, -0.07, 23.54], [-5.32, 1.95, 23.78], [-7.1, 2.9, 24.08], [-3.53, 2.34, 6.54], [-10.57, -3.47, 7.07], [-12.33, -1.42, 7.17], [-3.53, 0.38, 7.51], [-1.77, 1.32, 8.17], [-10.57, -2.97, 9.12], [-12.33, -2.02, 9.79], [-10.57, -0.13, 9.99], [-1.76, 1.79, 10.2], [-3.52, 2.75, 10.82], [-12.33, -1.59, 11.87], [-10.57, -0.64, 12.52], [-1.76, 1.27, 12.7], [-3.52, 3.17, 12.88], [-10.57, -2.64, 13.54], [-10.57, -0.22, 14.59], [-1.76, 0.74, 15.25], [-3.52, 2.64, 15.42], [-10.57, -2.22, 15.6], [-12.33, -1.27, 16.26], [-1.76, 1.16, 17.31], [-3.52, 2.12, 17.97], [-10.57, -2.75, 18.15], [-12.33, -0.85, 18.33], [-3.52, 0.11, 18.98], [-3.47, 2.53, 20.06], [-10.55, -3.25, 20.71], [-12.34, -1.34, 20.86], [-3.5, 0.52, 21.1], [-1.71, 1.44, 21.83], [-10.55, -2.78, 22.76], [-12.34, -1.9, 23.4], [-3.54, -0.14, 23.66], [-1.78, 1.96, 23.89], [-3.57, 2.91, 24.21], [-8.81, -4.42, 6.54], [-7.05, -3.47, 7.07], [-8.8, -1.42, 7.17], [-8.81, -6.39, 7.51], [-12.33, 1.32, 8.17], [-7.05, -2.97, 9.12], [-8.81, -2.02, 9.79], [-7.05, -0.13, 9.99], [-7.05, -4.98, 10.2], [-8.81, -4.02, 10.82], [-8.81, -1.59, 11.87], [-7.05, -0.64, 12.52], [-12.33, 1.27, 12.7], [-8.81, -3.6, 12.88], [-7.05, -2.64, 13.54], [-7.05, -0.22, 14.59], [-12.33, 0.74, 15.25], [-8.81, -4.13, 15.42], [-7.05, -2.22, 15.6], [-8.81, -1.27, 16.26], [-12.33, 1.16, 17.31], [-8.81, -4.65, 17.97], [-7.05, -2.75, 18.15], [-8.81, -0.85, 18.33], [-8.81, -6.66, 18.98], [-8.82, -4.25, 20.04], [-7.06, -3.27, 20.71], [-8.78, -1.43, 20.87], [-8.82, -6.24, 21.02], [-7.14, -5.32, 21.79], [-6.92, -2.87, 22.81], [-8.76, -1.92, 23.42], [-5.33, 6.42, 24.22], [-6.96, -4.82, 23.84], [-8.76, -3.94, 24.27], [-8.43, -3.92, 45.26], [-2.9, 2.53, 44.34], [-4.99, 5.2, 44.45], [-10.14, -1.74, 42.66], [-12.26, 0.96, 42.52], [-1.7, 0.99, 41.63], [-4.36, 4.4, 40.16], [-9.55, -2.49, 39.48], [-7.41, -5.23, 39.12], [-2.37, 1.85, 37.63], [-5.51, 5.88, 37.27], [-10.7, -1.01, 36.59], [-8.06, -4.4, 35.06], [-2.87, 2.5, 34.37], [-5.01, 5.23, 34.01], [-10.05, -1.84, 32.53], [-12.2, 0.89, 32.17], [-1.72, 1.02, 31.48], [-4.32, 4.45, 30.04], [-9.59, -2.48, 29.25], [-7.49, -5.11, 28.89], [-2.31, 1.74, 27.33], [-5.47, 5.9, 27.13], [-10.91, -0.82, 26.6], [-4.03, -0.54, 45.26], [-7.3, -0.86, 44.34], [-9.39, 1.82, 44.45], [-5.73, 1.65, 42.66], [-7.85, 4.34, 42.52], [-6.1, -2.39, 41.63], [-8.76, 1.02, 40.16], [-5.15, 0.89, 39.48], [-3.0, -1.84, 39.12], [-6.77, -1.53, 37.63], [-9.91, 2.5, 37.27], [-6.3, 2.37, 36.59], [-3.65, -1.01, 35.06], [-7.27, -0.88, 34.37], [-9.41, 1.85, 34.01], [-5.65, 1.54, 32.53], [-7.79, 4.28, 32.17], [-6.12, -2.36, 31.48], [-8.82, 0.98, 30.01], [-5.17, 0.81, 29.35], [-3.11, -1.71, 28.94], [-6.85, -1.5, 27.05], [-10.01, 2.63, 27.19], [-6.47, 2.63, 27.01]], "largest_force_eV_per_A": 0.027}, "run_times": ["structure search with the learned potential PET-MAD and D3 (188 atoms): 354 s on 16 vCPUs (AMD EPYC).", "r²SCAN+rVV10 potentials and edges of a bulk crystal in our DFT code, 2 runs (5 to 12 atoms): 5 to 11 s each on 16 vCPUs (AMD EPYC).", "HSE06 band edges of a bulk crystal in our DFT code, 2 runs (5 to 12 atoms): 5 to 7 s each on 16 vCPUs (AMD EPYC).", "r²SCAN+rVV10 relaxation of a slab in our DFT code, 3 runs (48 to 188 atoms): 33 to 424 s each on 16 vCPUs (AMD EPYC).", "r²SCAN+rVV10 single point of a slab in our DFT code, 3 runs (48 to 188 atoms): 38 to 225 s each on 16 vCPUs (AMD EPYC, Intel Xeon)."]}